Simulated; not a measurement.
{"property": "how strain changes a point defect's energies", "host": "4H-SiC", "formula": "SiC", "defect": "an interstitial W", "symbol": "W_i", "method": "Plane-wave PAW DFT, in a supercell of 400 sites with one k-point at Γ, Gaussian smearing of 0.01 eV and no symmetry, at 0 K and without vibrations, dispersion or spin–orbit coupling. Each charge starts from its own lowest site, structure and spin, which a search of many sites, rebonded shapes and random moves had found in r²SCAN and HSE06, without strain. HSE06 relaxed the atoms to 0.005 eV/Å without strain, and to 0.01 at each strain of the series. DD-r²SCAN and r²SCAN each moved the atoms again, without strain. Each method has its own lattice and elastic constants, and its cutoff's middle is 390 eV in HSE06, 450 eV in DD-r²SCAN and 450 eV in r²SCAN. DD-r²SCAN is a dielectric-dependent global hybrid on r²SCAN, whose 15.1% of exact exchange is the inverse of r²SCAN's optical permittivity. G₀W₀ gives only the slope of the host's gap, on r²SCAN's orbitals and lattice and among 6×6×2 k-points. Each relaxed cell was searched for lower electronic states, with an open shell's net spin held. A strained one starts from the unstrained structure and magnetic order, so another form may come lower under strain. Dipoles come from the stress less the perfect supercell's, averaged over the defect's own symmetry. Charged formation energies have Kumagai and Oba's correction, with r²SCAN's static permittivity and its slope in the strain. Their dipoles take the band edge's own slope, in place of the program's estimated offset.", "known_error": "Against measurements, and as a share of their mean size, HSE06 missed the volumes of 12 dopants in Si, Ge, GaAs and diamond by 20% on average, the pressure shifts of 16 levels in Si, Ge, GaAs and InP by 19%, and the traceless dipoles of 6 defects in Si and diamond by 26%, with every clear sign right. Most of those levels' shifts are largely the band's own. No other host was checked, and so no oxide or nitride.", "definitions": "Strain and stress are positive in tension. The conventional cell's a lies along x and its b in the plane of x and y, and tensors are listed as xx, yy, zz, yz, xz and xy. The elastic dipole is minus the formation energy's slope in the strain, with the atoms' chemical potentials fixed. The relaxation volume is that energy's slope in the pressure, where 1 Å³ is 6.24 meV/GPa. It's the crystal's change of volume at a fixed number of sites. An atom's listed neighbours are only its nearest, and may leave out bonds that are over about a tenth longer. A charged defect's values depend on where its electrons go, and have the Fermi level tied to the valence band's top unless they name the conduction band. Where a strain splits either edge, dipoles and slopes take its mean, while the series takes the highest valence state and the lowest conduction one. Under biaxial strain the crystal is a film on the named plane with a free face, and under uniaxial stress a bar along the named direction with free sides, both by linear elasticity. Slopes are for the printed orientation under each equivalent plane or direction. The series takes at each sign the one that lowers the energy most, as if the defect could turn. Each charge is oriented and turned by itself, so the difference of two charges' printed slopes needn't be a level's. The values hold only for the printed form and its copies under the host's symmetry. Any form on an unlike site or along an unlike bond (basal instead of along c, or the reverse) wasn't strained, though it can lie close in energy and have slopes of the other sign.", "notes": ["By the search it can also take the charge +3 and +4, at which it wasn't strained."], "host_crystal": {"space_group": "P6_3mc", "a_b_c_Å": {"HSE06": [3.073, 3.073, 10.056], "DD-r²SCAN": [3.069, 3.069, 10.048], "r²SCAN": [3.078, 3.078, 10.077]}, "volume_per_atom_Å3": {"HSE06": 10.28, "DD-r²SCAN": 10.25, "r²SCAN": 10.33}, "bulk_modulus_GPa": {"HSE06": 233, "DD-r²SCAN": 235, "r²SCAN": 227}, "elastic_constants_in_HSE06_GPa": {"C11": 528, "C12": 115, "C13": 58, "C33": 577, "C44": 171, "C66": 207}, "band_gap_eV": {"HSE06": 3.15, "DD-r²SCAN": 3.51, "r²SCAN": 2.61}, "gap_under_pressure_meV_per_GPa": {"HSE06": 2.4, "DD-r²SCAN": 3.0, "r²SCAN": 2.2, "G₀W₀": 4.4}, "dipole_to_add_per_unit_charge_for_the_conduction_band_in_HSE06_eV": [-2.6, -2.6, 6.7, 0.0, 0.0, 0.0]}, "states": [{"charge": 2, "net_spin_μB": 0, "structure_in_HSE06": {"point_group_within_0.1_Å": "m", "in_words": "One W lies between the sites, with 6 C at 2.08 to 2.39 Å, 3 Si at 2.23 to 2.26 Å and 3 Si at 2.50 to 2.66 Å. The host's other largest moves are Si by 0.44 Å.", "nearest_atoms_Å": ["W 0.00 0.00 0.00", "C 1.44 0.88 1.21", "C -0.16 -1.86 1.11", "C -1.70 0.84 1.11", "Si 1.59 0.93 -1.25", "Si -0.12 -2.02 -0.98", "Si -1.83 0.94 -0.92", "C -0.11 1.76 -1.52", "C 1.46 -0.95 -1.53", "C -1.64 -0.93 -1.48", "Si 1.51 -0.98 1.75", "Si -0.12 1.83 1.76", "Si -1.74 -0.98 1.76"]}, "Bader_charges_and_volumes_in_HSE06": "W +0.40 e and 12.7 Å³; the perfect host's C -2.87 e and 16.3 Å³; the perfect host's Si +2.87 e and 4.3 Å³", "elastic_dipole_eV": {"HSE06": [24.6, 25.2, 17.2, -1.2, -2.2, -0.5], "DD-r²SCAN": [25.0, 25.5, 18.5, -1.2, -2.1, -0.5], "r²SCAN": [24.8, 25.2, 19.3, -1.1, -1.9, -0.3]}, "relaxation_volume_Å3": {"HSE06": 15.4, "DD-r²SCAN": 15.7, "r²SCAN": 16.3}, "relaxation_volume_with_the_Fermi_level_at_the_conduction_band_Å3": {"HSE06": 16.1, "DD-r²SCAN": 16.7, "r²SCAN": 17.0}, "slopes_of_the_formation_energy": {"meV_per_%_of_biaxial_strain": {"(0 0 1)": {"HSE06": -464, "DD-r²SCAN": -472, "r²SCAN": -466}}, "meV_per_%_of_strain_under_uniaxial_stress": {"[1 0 0], [1 1 0]": {"HSE06": -180, "DD-r²SCAN": -185, "r²SCAN": -184}, "[0 1 0]": {"HSE06": -191, "DD-r²SCAN": -194, "r²SCAN": -191}}}}, {"charge": 1, "net_spin_μB": 1, "structure_in_HSE06": {"point_group_within_0.04_Å": "3m", "in_words": "One W lies between the sites, with 6 C at 2.19 to 2.31 Å, 3 Si at 2.21 Å and 3 Si at 2.54 Å. The largest moments, in μB, are 0.50 on W.", "nearest_atoms_Å": ["W 0.00 0.00 0.00", "C 0.00 -1.87 1.14", "C 1.62 0.94 1.14", "C -1.62 0.93 1.14", "Si 0.00 -2.02 -0.90", "Si 1.75 1.01 -0.90", "Si -1.75 1.01 -0.90", "C 0.00 1.81 -1.43", "C 1.57 -0.90 -1.43", "C -1.57 -0.90 -1.43", "Si 0.00 1.85 1.75", "Si 1.60 -0.92 1.75", "Si -1.60 -0.92 1.75"]}, "Bader_charges_and_volumes_in_HSE06": "W +0.21 e and 12.7 Å³", "elastic_dipole_eV": {"HSE06": [27.8, 27.8, 9.8, 0.0, 0.0, 0.0], "DD-r²SCAN": [28.5, 28.5, 10.7, 0.0, 0.0, 0.0], "r²SCAN": [28.3, 28.3, 10.3, 0.0, 0.0, 0.0]}, "relaxation_volume_Å3": {"HSE06": 15.0, "DD-r²SCAN": 15.3, "r²SCAN": 15.7}, "relaxation_volume_with_the_Fermi_level_at_the_conduction_band_Å3": {"HSE06": 15.4, "DD-r²SCAN": 15.8, "r²SCAN": 16.1}, "slopes_of_the_formation_energy": {"meV_per_%_of_biaxial_strain": {"(0 0 1)": {"HSE06": -537, "DD-r²SCAN": -550, "r²SCAN": -548}}, "meV_per_%_of_strain_under_uniaxial_stress": {"[1 0 0], [1 1 0], [0 1 0]": {"HSE06": -212, "DD-r²SCAN": -219, "r²SCAN": -219}}}}, {"charge": 0, "net_spin_μB": 0, "structure_in_HSE06": {"point_group_within_0.1_Å": "3m", "in_words": "One W lies between the sites, with 6 C at 2.20 to 2.31 Å, 3 Si at 2.23 Å and 3 Si at 2.45 Å.", "nearest_atoms_Å": ["W 0.00 0.00 0.00", "C -1.68 -0.97 1.03", "C 0.00 1.94 1.03", "C 1.68 -0.97 1.03", "Si -1.77 -1.02 -0.90", "Si 0.00 2.04 -0.90", "Si 1.77 -1.02 -0.90", "C 1.56 0.90 -1.45", "C -1.56 0.90 -1.45", "C 0.00 -1.80 -1.45", "Si 1.56 0.90 1.66", "Si -1.56 0.90 1.66", "Si 0.00 -1.80 1.66"]}, "Bader_charges_and_volumes_in_HSE06": "W +0.04 e and 13.1 Å³", "elastic_dipole_eV": {"HSE06": [28.8, 28.8, 6.1, 0.0, 0.0, 0.0], "DD-r²SCAN": [29.6, 29.6, 6.9, 0.0, 0.0, 0.0], "r²SCAN": [29.3, 29.3, 6.7, 0.0, 0.0, 0.0]}, "relaxation_volume_Å3": {"HSE06": 14.6, "DD-r²SCAN": 15.0, "r²SCAN": 15.3}, "slopes_of_the_formation_energy": {"meV_per_%_of_biaxial_strain": {"(0 0 1)": {"HSE06": -564, "DD-r²SCAN": -580, "r²SCAN": -575}}, "meV_per_%_of_strain_under_uniaxial_stress": {"[1 0 0], [1 1 0], [0 1 0]": {"HSE06": -223, "DD-r²SCAN": -231, "r²SCAN": -230}}}}], "levels": [{"transition": "(+2/+1)", "above_the_valence_band_eV": {"HSE06": 1.14, "DD-r²SCAN": 1.25, "r²SCAN": 0.81}, "growth_of_its_distance_from_the_valence_band_meV_per_GPa": {"HSE06": -2, "DD-r²SCAN": -2, "r²SCAN": -4}, "growth_of_its_distance_from_the_conduction_band_meV_per_GPa": {"HSE06": 5, "DD-r²SCAN": 5, "r²SCAN": 6}}, {"transition": "(+1/0)", "above_the_valence_band_eV": {"HSE06": 1.9, "DD-r²SCAN": 2.09, "r²SCAN": 1.51}, "growth_of_its_distance_from_the_valence_band_meV_per_GPa": {"HSE06": -2, "DD-r²SCAN": -2, "r²SCAN": -2}, "growth_of_its_distance_from_the_conduction_band_meV_per_GPa": {"HSE06": 5, "DD-r²SCAN": 5, "r²SCAN": 5}}], "agreement_of_the_methods": "Each of the defect's volumes and slopes has 3 methods. Of the 14 that aren't close to zero, they agree on every sign, and their range is a median 4% of the largest size. They agree on the order of the charges' volumes.", "series_in_HSE06": {"hydrostatic_pressure": {"volume_change_%": [-1.5, 0.0, 1.5], "pressure_GPa": [3.6, 0.0, -3.38], "band_gap_eV": [3.154, 3.146, 3.137], "charge_+2": {"change_in_formation_energy_meV": [340, 0, -329], "the_same_at_the_conduction_band_meV": [357, 0, -347], "mean_distance_from_W_to_its_5_nearest_C_Å": [2.208, 2.219, 2.23]}, "charge_+1": {"change_in_formation_energy_meV": [333, 0, -320], "the_same_at_the_conduction_band_meV": [341, 0, -328], "mean_distance_from_W_to_its_6_nearest_C_Å": [2.236, 2.247, 2.259]}, "charge_0": {"change_in_formation_energy_meV": [325, 0, -311], "mean_distance_from_W_to_its_6_nearest_C_Å": [2.245, 2.256, 2.267]}, "(+2/+1)_above_the_valence_band_eV": [1.132, 1.14, 1.149], "(+1/0)_above_the_valence_band_eV": [1.893, 1.901, 1.91]}, "biaxial_strain_on_(0 0 1)": {"strain_%": [-2.0, -1.0, 0.0, 1.0, 2.0], "stress_GPa": [-13.71, -6.58, 0.0, 6.06, 11.62], "volume_change_per_unit_strain": 1.8, "band_gap_eV": [2.986, 3.073, 3.146, 3.145, 3.042], "rise_of_the_valence_top_beyond_its_mean_slope_meV": [14, 3, 0, 62, 158], "charge_+2": {"change_in_formation_energy_meV": [953, 471, 0, -339, -608], "the_same_at_the_conduction_band_meV": [633, 325, 0, -341, -816], "mean_distance_from_W_to_its_5_nearest_C_Å": [2.21, 2.211, 2.219, 2.229, 2.239]}, "charge_+1": {"change_in_formation_energy_meV": [1106, 546, 0, -469, -890], "the_same_at_the_conduction_band_meV": [946, 473, 0, -470, -994], "mean_distance_from_W_to_its_6_nearest_C_Å": [2.228, 2.237, 2.247, 2.259, 2.272]}, "charge_0": {"change_in_formation_energy_meV": [1167, 574, 0, -554, -1088], "mean_distance_from_W_to_its_6_nearest_C_Å": [2.229, 2.242, 2.256, 2.27, 2.284]}, "(+2/+1)_above_the_valence_band_eV": [1.293, 1.215, 1.14, 1.01, 0.857], "(+1/0)_above_the_valence_band_eV": [1.961, 1.928, 1.901, 1.816, 1.704]}, "uniaxial_stress_along_[1 0 0]_unless_another_is_named": {"strain_%": [-1.0, 0.0, 1.0], "stress_GPa": [-5.12, 0.0, 4.87], "volume_change_per_unit_strain": 0.71, "band_gap_eV": [3.04, 3.146, 3.068], "rise_of_the_valence_top_beyond_its_mean_slope_meV": [55, 0, 50], "charge_+2": {"direction": ["[1 0 0]", null, "[0 1 0]"], "change_in_formation_energy_meV": [272, 0, -94], "the_same_at_the_conduction_band_meV": [60, 0, -250], "mean_distance_from_W_to_its_5_nearest_C_Å": [2.218, 2.219, 2.226]}, "charge_+1": {"change_in_formation_energy_meV": [267, 0, -164], "the_same_at_the_conduction_band_meV": [161, 0, -242], "mean_distance_from_W_to_its_6_nearest_C_Å": [2.243, 2.247, 2.252]}, "charge_0": {"change_in_formation_energy_meV": [222, 0, -223], "mean_distance_from_W_to_its_6_nearest_C_Å": [2.251, 2.256, 2.261]}, "(+2/+1)_above_the_valence_band_eV": [1.135, 1.14, 1.07], "(+1/0)_above_the_valence_band_eV": [1.857, 1.901, 1.841]}}, "run_times": ["HSE06 relaxation and search for lower states of the perfect supercell, in the DFT code (400 atoms): 36 s on one H200.", "HSE06 relaxation and search for lower states, in the DFT code, 4 runs (401 atoms): 44 to 65 s each on one H200.", "HSE06 relaxations and searches for lower states under strain of the perfect supercell, in the DFT code, 4 runs (400 atoms): 63 to 113 s each on one H200.", "HSE06 relaxations and searches for lower states under strain, in the DFT code, 3 runs (401 atoms): 213 to 405 s each on one H200.", "DD-r²SCAN relaxation and search for lower states of the perfect supercell, in the DFT code (400 atoms): 45 s on one H100.", "DD-r²SCAN relaxation and search for lower states, in the DFT code, 3 runs (401 atoms): 54 to 102 s each on one H200.", "r²SCAN relaxation and search for lower states of the perfect supercell, in the DFT code (400 atoms): 122 s on 16 vCPUs (AMD EPYC).", "r²SCAN relaxation and search for lower states, in the DFT code, 3 runs (401 atoms): 144 to 552 s each on 16 vCPUs (AMD EPYC, Intel Xeon)."]}